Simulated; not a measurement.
{"formula": "Mg6ZnAl", "space_group": "P-6m2", "property": "plasma frequency and Fermi velocity", "method": {"name": "r²SCAN", "program": "The DFT code and BoltzTraP2 26.3.1", "known_error": "In our tests on 28 metals, its plasma frequencies missed the measured ones by 13% in the median and were mostly too high, most of all in the magnets Fe and FeSn, at 1.7 and 2.6 times the measured."}, "notes": ["BoltzTraP2 interpolated the bands from 270 irreducible k-points. The sums over the Fermi surface are at 300 K, without spin–orbit coupling. The plasma frequency is Drude's, unscreened. All electrons are taken to have one mean free path λ, which isn't calculated. Correlations that make electrons heavier are left out."], "structure": {"cell": {"a": 6.144, "c": 4.928}, "sites": [["Mg", "3j", 0.4973, 0.5027, 0], ["Mg", "3k", 0.8374, 0.1626, 0.5], ["Zn", "1a", 0, 0, 0], ["Al", "1d", "1/3", "2/3", 0.5]], "relaxed_in": "r²SCAN", "starting_structure": "a guess, made by putting other elements into a known structure and scaling its cell"}, "values": {"plasma_frequency_eV": 5.78, "rms_fermi_velocity_1e5_m_per_s": 8.71, "resistivity_times_mean_free_path_1e-16_ohm_m2": 13.8, "lowest_plasma_frequency_eV": 5.3, "highest_plasma_frequency_eV": 6.01, "resistivity_times_mean_free_path_along_best_axis_1e-16_ohm_m2": 13.0, "resistivity_times_mean_free_path_along_worst_axis_1e-16_ohm_m2": 15.7}, "ground_state": {"method": "r²SCAN", "program": "dft", "energy_above_hull_meV_per_atom": 29, "magnetic_order": "none"}, "notes_on_the_results": {"notes": ["The plasma frequency is 6.01 eV in the ab plane and 5.30 along c, with a root mean square of 5.78. On their own k-mesh, these sums have 0.34 states per eV and atom at the Fermi level.", "The resistivity times λ is 13.0 × 10⁻¹⁶ Ω m² in the ab plane and 15.7 along c, with a harmonic mean of 13.8."]}, "run_times": {"this_property": ["r²SCAN single point with band energies, 2 runs (8 atoms, 392 k-points): 17 s (bands at 112 k-points) and 23 s (bands at 60 k-points) on 4 vCPUs (AMD EPYC).", "r²SCAN single point with band energies, 3 runs (8 atoms, 392 k-points): from 9 s (bands at 270 k-points) to 15 s (bands at 320 k-points) on 16 vCPUs (AMD EPYC), summing to 36 s.", "BoltzTraP2, band interpolation and Boltzmann transport, 3 runs (8 atoms, 8 bands): from 12 s (60 irreducible k-points) to 13 s (270 irreducible k-points) on 4 vCPUs (AMD EPYC), summing to 38 s.", "Together these used 15 vCPU-minutes."]}}